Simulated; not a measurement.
{"material": "Fm-3m Ba₂MgWO₆(110) on Imma MgB₇(010)", "family": "junctions of semiconductors and insulators", "design": {"substrate": "MgB7", "film": "Ba2MgWO6", "fit": 1}, "method": "One abrupt interface between two stoichiometric slabs in vacuum, at 0 K, with the film strained to the substrate. Indices are on the axes of each space group's standard setting. Each crystal was relaxed beforehand in r²SCAN+rVV10 in VASP. The learned potential PET-MAD ranked its faces and endings, and with D3 chose the arrangement, and but for magnetic metals and some other magnets set the film's thinning and inner displacements and each slab's far face, which DFT holds as they are. r²SCAN+rVV10 in our DFT code (PAW, 480 eV, dipole correction) relaxed up to 6 Å on each side of the interface, and the same atoms of each slab alone, for up to three pairs of endings. The values are those of the pair with the highest work of separation less the cost of its two cuts, which is the potential's less what the bare slabs gain in DFT. Band edges are those of the unstrained bulk crystals in HSE06, plus any spin–orbit shift from r²SCAN in VASP, lined up by the atoms' potentials in each slab's middle, and followed to the interface along any field there.", "check_against_measurements": {"summary": "The valence offsets were compared with published measurements on 103 pairs, whatever face was measured, and the conduction offsets on 40, many of them derived from measured gaps. They were 0.91 and 0.93 eV off (root mean square). Half of the valence offsets were within 0.38 eV, but 19 missed by over 1 eV, and the worst by 3.9 eV. Sorted afterwards, those with a face that is said to be made neutral by a partly filled plane, or with a warning of a field, did no better than predicting no change, and those with a gap of over 6 eV were about 1.2 eV off. The work and the dipole are unchecked. About a fifth of the library was added after this comparison: most of its magnets, ordered alloys and semimetals, every crystal of over 24 atoms, and those with Pr, Nd or a noble gas.", "properties": {"valence offset": {"bar": "missed, with a mean error in a change of 0.92 eV, against a bar of 0.35 and 1.76 for predicting no change", "least_change_taken_as_resolved": "0.95 eV"}, "conduction offset": {"bar": "missed, with a mean error in a change of 0.70 eV, against a bar of 0.35 and 1.42 for predicting no change", "least_change_taken_as_resolved": "0.95 eV"}}}, "known_limit": "Our DFT code often warns that a k-mesh, which is shifted off Γ, lacks the crystal's symmetry. For 107 bulk crystals with that warning, the HSE06 gaps were within 0.1 eV of VASP's. Its effect on the slabs is untested.", "warnings": ["Only those faces of MgB₇ that have small cells were tried, so it may have one of lower energy.", "Nothing tests how far the two crystals would react in time, or whether this interface could be grown. Other faces, endings or oxygen contents can give very different values."], "caution": "Some of these results are doubtful; see the notes after them.", "substrate": {"formula": "MgB7", "space_group": "Imma", "lattice_lengths_A": [5.954, 10.416, 8.092], "face": "(010)", "cells_in_the_ending": 1, "outer_planes_before_relaxing": "Mg₂, B₄ at 1.0 Å, B₁₀ at 1.8 Å (the cut goes through a plane of Mg₄, and leaves it partly filled, with Mg₂)", "on_the_relaxed_bare_face": "each element's outermost atom lies at a depth of 0.0 Å for Mg and 1.5 Å for B", "hse06_gap_eV": 2.15, "r2scan_rvv10_gap_without_spin_orbit_coupling_eV": 1.67, "spin_orbit_coupling_included": false, "bare_ionisation_energy_eV": 4.61, "bare_electron_affinity_eV": 2.46}, "film": {"formula": "Ba2MgWO6", "space_group": "Fm-3m", "lattice_lengths_A": [8.076, 8.076, 8.076], "face": "(110)", "cells_in_the_ending": 1, "outer_planes_before_relaxing": "O₂, Ba₂MgWO₂ at 1.4 Å, O₄ at 2.8 Å (the cut goes through a plane of O₄, and leaves it partly filled, with O₂)", "on_the_relaxed_bare_face": "each element's outermost atom lies at a depth of 0.0 Å for O, 1.1 Å for W, 1.3 Å for Ba and 1.6 Å for Mg", "note": "The lattice lengths are the unstrained crystal's, and the bare levels the strained film's.", "hse06_gap_eV": 4.29, "r2scan_rvv10_gap_without_spin_orbit_coupling_eV": 3.31, "spin_orbit_coupling_included": true, "bare_ionisation_energy_eV": 7.12, "bare_electron_affinity_eV": 2.83}, "fit": "1 cell of Ba₂MgWO₆(110) on 1 of MgB₇(010), with [1-10] along [100], in 48.2 Å² and 198 atoms; the film is strained by +4.3% and +0.2% in the plane and −0.8% along its normal", "values": {"valence_offset_eV": -3.09, "conduction_offset_eV": -0.95, "work_of_separation_J_per_m2": 1.94, "shortest_distance_across_A": 1.47, "interface_dipole_eV": -0.59, "alignment": "staggered (type II), with the lower conduction edge in Ba₂MgWO₆ and the higher valence edge in MgB₇"}, "standard_errors": {}, "definitions": {"valence_offset_eV": "The film's valence edge less the substrate's.", "conduction_offset_eV": "The film's conduction edge less the substrate's.", "work_of_separation_J_per_m2": "The energy to part the interface into two relaxed slabs, with the film still strained.", "shortest_distance_across_A": "The shortest distance between an atom of the substrate and one of the film.", "interface_dipole_eV": "How far joining raises the film's levels against the substrate's, from where a common vacuum level puts them."}, "search": ["the learned potential PET-MAD, with D3's dispersion, relaxed 32 placings, and has a work of separation of 2.29 J/m² for this one", "MgB₇ ends, before relaxing and in one cell of its face, in Mg₂, B₄ at 1.0 Å, B₁₀ at 1.8 Å (the cut goes through a plane of Mg₄, and leaves it partly filled, with Mg₂)", "Ba₂MgWO₆ ends, before relaxing and in one cell of its face, in O₂, Ba₂MgWO₂ at 1.4 Å, O₄ at 2.8 Å (the cut goes through a plane of O₄, and leaves it partly filled, with O₂)"], "other_endings": [], "bonding": "shortest distance across 1.47 Å (O–B, the film's atom first); contacts within 1.17 times their covalent radii and 0.7 Å of both atoms' shortest: O–B 4.2 per nm² at 1.47–1.66 Å, O–Mg 8.3 per nm² at 1.96–2.24 Å, Ba–B 2.1 per nm² at 3.29 Å", "structure": {"cell_A": [[5.954, 0.0, 0.0], [0.0, 8.092, 0.0], [0.0, 0.0, 56.0]], "symbols": "Mg Mg B B B B B B B B B B B B B B B B B B B B B B B B B B B B Mg Mg Mg Mg B B B B B B B B B B B B B B B B B B B B B B B B B B B B Mg Mg Mg Mg B B B B B B B B B B B B B B B B B B B B B B B B B B B B Mg Mg Mg Mg B B B B B B B B B B B B B B B B B B B B B B B B B B B B Mg Mg O O Ba Ba Mg W O O O O O O Ba Ba Mg W O O O O O O Ba Ba Mg W O O O O O O Ba Ba Mg W O O O O O O Ba Ba Mg W O O O O O O Ba Ba Mg W O O O O O O Ba Ba Mg W O O O O", "substrate_atoms": 128, "positions_from_the_learned_potential_A": [[4.5, 1.99, 7.62], [5.93, 5.22, 8.09], [3.0, 4.26, 8.6], [5.94, 7.85, 8.53], [2.96, 0.98, 8.99], [0.03, 3.06, 8.85], [2.97, 2.67, 9.29], [0.03, 1.39, 9.29], [4.45, 3.7, 9.42], [1.46, 0.35, 9.38], [1.52, 3.7, 9.39], [4.5, 0.35, 9.39], [3.91, 5.39, 9.59], [0.95, 6.78, 9.6], [2.05, 5.39, 9.58], [5.01, 6.77, 9.61], [2.05, 2.72, 10.89], [5.03, 1.33, 10.89], [3.91, 2.72, 10.91], [0.93, 1.33, 10.88], [1.52, 4.41, 11.05], [4.48, 7.73, 11.06], [4.45, 4.41, 11.07], [1.47, 7.73, 11.05], [2.98, 5.47, 11.1], [0.0, 6.68, 11.12], [2.98, 7.17, 11.74], [0.0, 4.97, 11.74], [2.98, 3.84, 11.95], [0.0, 0.2, 11.95], [1.49, 6.07, 12.82], [4.47, 6.07, 12.82], [2.98, 1.1, 12.82], [0.0, 2.95, 12.82], [0.0, 0.2, 13.69], [2.98, 3.85, 13.69], [0.0, 4.98, 13.95], [2.98, 7.16, 13.95], [0.0, 6.67, 14.56], [2.98, 5.47, 14.56], [1.47, 7.73, 14.61], [4.45, 4.41, 14.61], [4.48, 7.73, 14.61], [1.51, 4.41, 14.61], [0.93, 1.32, 14.76], [3.9, 2.72, 14.76], [5.03, 1.32, 14.76], [2.05, 2.72, 14.76], [5.03, 6.77, 16.09], [2.05, 5.37, 16.09], [0.93, 6.77, 16.09], [3.9, 5.37, 16.09], [4.48, 0.36, 16.24], [1.51, 3.68, 16.24], [1.47, 0.36, 16.24], [4.45, 3.68, 16.24], [0.0, 1.43, 16.28], [2.98, 2.62, 16.28], [0.0, 3.11, 16.9], [2.98, 0.93, 16.9], [0.0, 7.89, 17.16], [2.98, 4.24, 17.16], [4.47, 2.02, 18.03], [1.49, 2.02, 18.03], [0.0, 5.14, 18.03], [2.98, 7.0, 18.03], [2.98, 4.24, 18.9], [0.0, 7.89, 18.9], [2.98, 0.93, 19.15], [0.0, 3.11, 19.15], [2.98, 2.62, 19.77], [0.0, 1.43, 19.77], [4.45, 3.68, 19.82], [1.47, 0.36, 19.82], [1.51, 3.68, 19.82], [4.48, 0.36, 19.82], [3.9, 5.37, 19.96], [0.93, 6.77, 19.96], [2.05, 5.37, 19.96], [5.03, 6.77, 19.96], [2.05, 2.72, 21.3], [5.03, 1.32, 21.3], [3.9, 2.72, 21.3], [0.93, 1.32, 21.3], [1.51, 4.41, 21.45], [4.48, 7.73, 21.45], [4.45, 4.41, 21.45], [1.47, 7.73, 21.45], [2.98, 5.47, 21.49], [0.0, 6.67, 21.49], [2.98, 7.16, 22.11], [0.0, 4.98, 22.11], [2.98, 3.85, 22.36], [0.0, 0.2, 22.36], [1.49, 6.07, 23.24], [4.47, 6.07, 23.24], [2.98, 1.1, 23.24], [0.0, 2.95, 23.24], [5.95, 0.2, 24.08], [2.99, 3.86, 24.1], [5.95, 4.97, 24.32], [2.98, 7.17, 24.31], [5.94, 6.67, 24.97], [2.99, 5.48, 24.96], [1.46, 7.73, 24.97], [4.45, 4.43, 25.04], [4.49, 7.73, 25.01], [1.51, 4.41, 25.0], [0.95, 1.33, 25.12], [3.9, 2.74, 25.2], [5.02, 1.33, 25.14], [2.07, 2.73, 25.17], [5.01, 6.79, 26.52], [2.03, 5.35, 26.42], [0.91, 6.77, 26.44], [3.9, 5.39, 26.51], [4.51, 0.39, 26.61], [1.52, 3.71, 26.64], [1.48, 0.38, 26.53], [4.42, 3.72, 26.7], [5.95, 1.43, 26.65], [3.01, 2.68, 26.74], [5.92, 3.09, 27.04], [3.02, 0.94, 27.22], [0.05, 7.98, 27.5], [2.95, 4.27, 27.65], [1.51, 2.13, 28.29], [2.53, 6.73, 28.05], [0.4, 0.27, 48.38], [3.25, 0.27, 48.38], [4.8, 2.08, 47.1], [4.8, 6.55, 47.1], [1.82, 4.31, 46.78], [1.82, 0.27, 47.29], [1.82, 6.36, 47.11], [1.82, 2.26, 47.11], [3.24, 0.27, 45.74], [0.41, 0.27, 45.74], [3.46, 4.31, 45.71], [0.19, 4.31, 45.71], [1.83, 6.42, 44.32], [1.83, 2.2, 44.32], [4.8, 0.27, 44.31], [4.8, 4.31, 44.28], [4.8, 2.39, 44.29], [4.8, 6.23, 44.29], [0.24, 4.31, 42.94], [3.41, 4.31, 42.94], [0.43, 0.27, 42.83], [3.22, 0.26, 42.83], [4.8, 2.28, 41.47], [4.8, 6.35, 41.47], [1.82, 4.31, 41.47], [1.82, 0.27, 41.47], [1.82, 6.44, 41.47], [1.83, 2.19, 41.47], [3.22, 0.27, 40.11], [0.43, 0.27, 40.11], [3.41, 4.31, 40.0], [0.24, 4.31, 40.0], [1.82, 6.33, 38.64], [1.82, 2.3, 38.64], [4.8, 0.27, 38.64], [4.8, 4.31, 38.64], [4.8, 2.39, 38.63], [4.8, 6.23, 38.64], [0.24, 4.31, 37.28], [3.41, 4.31, 37.28], [0.43, 0.27, 37.16], [3.22, 0.26, 37.16], [4.8, 2.28, 35.8], [4.8, 6.35, 35.8], [1.82, 4.31, 35.8], [1.82, 0.27, 35.8], [1.82, 6.44, 35.8], [1.83, 2.19, 35.81], [3.22, 0.27, 34.45], [0.43, 0.27, 34.45], [3.41, 4.29, 34.23], [0.26, 4.31, 34.22], [1.84, 6.3, 33.06], [1.82, 2.32, 33.03], [4.78, 0.27, 33.01], [4.81, 4.3, 32.91], [4.83, 2.39, 32.86], [4.75, 6.24, 32.91], [0.21, 4.4, 31.46], [3.43, 4.29, 31.5], [0.32, 0.17, 31.56], [3.23, 0.29, 31.5], [4.63, 2.3, 29.93], [4.84, 6.31, 30.15], [1.89, 4.36, 30.2], [1.73, 0.25, 30.35], [1.93, 6.4, 30.01], [1.6, 2.26, 30.24], [2.95, 0.46, 28.81], [0.23, 0.13, 28.93]], "relaxed_positions_A": [[4.5, 1.99, 7.62], [5.93, 5.22, 8.09], [3.0, 4.26, 8.6], [5.94, 7.85, 8.53], [2.96, 0.98, 8.99], [0.03, 3.06, 8.85], [2.97, 2.67, 9.29], [0.03, 1.39, 9.29], [4.45, 3.7, 9.42], [1.46, 0.35, 9.38], [1.52, 3.7, 9.39], [4.5, 0.35, 9.39], [3.91, 5.39, 9.59], [0.95, 6.78, 9.6], [2.05, 5.39, 9.58], [5.01, 6.77, 9.61], [2.05, 2.72, 10.89], [5.03, 1.33, 10.89], [3.91, 2.72, 10.91], [0.93, 1.33, 10.88], [1.52, 4.41, 11.05], [4.48, 7.73, 11.06], [4.45, 4.41, 11.07], [1.47, 7.73, 11.05], [2.98, 5.47, 11.1], [0.0, 6.68, 11.12], [2.98, 7.17, 11.74], [0.0, 4.97, 11.74], [2.98, 3.84, 11.95], [0.0, 0.2, 11.95], [1.49, 6.07, 12.82], [4.47, 6.07, 12.82], [2.98, 1.1, 12.82], [0.0, 2.95, 12.82], [0.0, 0.2, 13.69], [2.98, 3.85, 13.69], [0.0, 4.98, 13.95], [2.98, 7.16, 13.95], [0.0, 6.67, 14.56], [2.98, 5.47, 14.56], [1.47, 7.73, 14.61], [4.45, 4.41, 14.61], [4.48, 7.73, 14.61], [1.51, 4.41, 14.61], [0.93, 1.32, 14.76], [3.9, 2.72, 14.76], [5.03, 1.32, 14.76], [2.05, 2.72, 14.76], [5.03, 6.77, 16.09], [2.05, 5.37, 16.09], [0.93, 6.77, 16.09], [3.9, 5.37, 16.09], [4.48, 0.36, 16.24], [1.51, 3.68, 16.24], [1.47, 0.36, 16.24], [4.45, 3.68, 16.24], [0.0, 1.43, 16.28], [2.98, 2.62, 16.28], [0.0, 3.11, 16.9], [2.98, 0.93, 16.9], [0.0, 7.89, 17.16], [2.98, 4.24, 17.16], [4.47, 2.02, 18.03], [1.49, 2.02, 18.03], [0.0, 5.14, 18.03], [2.98, 7.0, 18.03], [2.98, 4.24, 18.9], [0.0, 7.89, 18.9], [2.98, 0.93, 19.15], [0.0, 3.11, 19.15], [2.98, 2.62, 19.77], [0.0, 1.43, 19.77], [4.45, 3.68, 19.82], [1.47, 0.36, 19.82], [1.51, 3.68, 19.82], [4.48, 0.36, 19.82], [3.9, 5.37, 19.96], [0.93, 6.77, 19.96], [2.05, 5.37, 19.96], [5.03, 6.77, 19.96], [2.05, 2.72, 21.3], [5.03, 1.32, 21.3], [3.9, 2.72, 21.3], [0.93, 1.32, 21.3], [1.51, 4.41, 21.45], [4.48, 7.73, 21.45], [4.45, 4.41, 21.45], [1.47, 7.73, 21.45], [2.98, 5.47, 21.49], [0.0, 6.67, 21.49], [2.98, 7.16, 22.11], [0.0, 4.98, 22.11], [2.98, 3.85, 22.36], [0.0, 0.2, 22.36], [1.49, 6.07, 23.24], [4.47, 6.07, 23.24], [2.98, 1.1, 23.24], [0.0, 2.95, 23.24], [5.95, 0.23, 24.09], [2.98, 3.85, 24.12], [5.95, 4.99, 24.37], [2.98, 7.17, 24.35], [5.94, 6.68, 24.97], [2.98, 5.48, 24.97], [1.46, 7.75, 24.99], [4.45, 4.43, 25.06], [4.48, 7.75, 25.02], [1.5, 4.41, 25.02], [0.94, 1.35, 25.15], [3.9, 2.75, 25.22], [5.02, 1.36, 25.17], [2.07, 2.74, 25.2], [5.01, 6.8, 26.52], [2.02, 5.37, 26.44], [0.9, 6.79, 26.46], [3.89, 5.41, 26.52], [4.5, 0.4, 26.63], [1.51, 3.72, 26.68], [1.48, 0.39, 26.57], [4.42, 3.73, 26.74], [5.94, 1.44, 26.68], [3.01, 2.67, 26.79], [5.93, 3.13, 27.13], [3.02, 0.94, 27.26], [0.04, 7.99, 27.52], [2.95, 4.29, 27.65], [1.5, 2.11, 28.36], [2.48, 6.72, 28.11], [0.43, 0.24, 48.42], [3.27, 0.24, 48.42], [4.83, 2.05, 47.14], [4.83, 6.53, 47.14], [1.85, 4.29, 46.83], [1.85, 0.25, 47.33], [1.85, 6.34, 47.15], [1.85, 2.24, 47.15], [3.27, 0.24, 45.78], [0.44, 0.25, 45.78], [3.49, 4.29, 45.75], [0.21, 4.29, 45.75], [1.85, 6.4, 44.37], [1.86, 2.18, 44.36], [4.83, 0.24, 44.35], [4.83, 4.29, 44.32], [4.83, 2.37, 44.33], [4.83, 6.21, 44.33], [0.27, 4.29, 42.98], [3.44, 4.29, 42.98], [0.46, 0.24, 42.87], [3.25, 0.24, 42.87], [4.83, 2.26, 41.51], [4.83, 6.32, 41.51], [1.85, 4.29, 41.51], [1.85, 0.24, 41.51], [1.85, 6.41, 41.51], [1.85, 2.17, 41.51], [3.25, 0.24, 40.15], [0.46, 0.25, 40.15], [3.44, 4.29, 40.04], [0.27, 4.29, 40.04], [1.85, 6.3, 38.68], [1.85, 2.28, 38.68], [4.83, 0.24, 38.68], [4.83, 4.29, 38.68], [4.83, 2.37, 38.68], [4.83, 6.21, 38.68], [0.27, 4.29, 37.32], [3.44, 4.29, 37.32], [0.46, 0.24, 37.2], [3.25, 0.24, 37.2], [4.83, 2.26, 35.84], [4.83, 6.32, 35.84], [1.85, 4.29, 35.84], [1.85, 0.24, 35.84], [1.85, 6.41, 35.84], [1.85, 2.17, 35.85], [3.25, 0.24, 34.49], [0.46, 0.25, 34.49], [3.45, 4.27, 34.33], [0.3, 4.3, 34.32], [1.88, 6.26, 33.07], [1.84, 2.32, 33.05], [4.79, 0.24, 33.04], [4.84, 4.28, 32.97], [4.87, 2.36, 32.96], [4.79, 6.22, 33.0], [0.25, 4.38, 31.55], [3.44, 4.27, 31.6], [0.33, 0.15, 31.6], [3.26, 0.25, 31.56], [4.62, 2.25, 30.01], [4.87, 6.25, 30.18], [1.92, 4.33, 30.25], [1.74, 0.22, 30.42], [1.95, 6.36, 30.09], [1.67, 2.25, 30.31], [2.93, 0.45, 28.84], [0.21, 0.12, 28.97]], "largest_force_eV_per_A": 0.069}, "notes_on_the_results": {"warnings": ["Alone, the slab of MgB₇ has states deep in its gap, as a face that isn't fully reconstructed does. Its bare levels, the dipole and the work may therefore be far from a real surface's, and so may the line-up where the crystals hardly bond.", "In the slab of Ba₂MgWO₆, the elements' potentials have shifted from the bulk's by amounts that differ by 0.30 eV, and their mean places its edges.", "Ba₂MgWO₆'s bare levels, and so the dipole, are those of its partly filled plane, and may be far from a real surface's. So may the line-up, where the crystals hardly bond.", "The joined cell has next to no gap in r²SCAN, so the offsets depend on how the states there are filled.", "Alone, the slab of MgB₇ has rearranged, moving an atom of Mg by 1.7 Å. Its bare levels are that slab's, and the work is measured against it."]}, "run_times": ["structure search with the learned potential PET-MAD and D3 (198 atoms): 695 s on 16 vCPUs (AMD EPYC).", "r²SCAN+rVV10 potentials and edges of a bulk crystal in our DFT code, 2 runs (10 to 32 atoms): 11 to 14 s each on 16 vCPUs (AMD EPYC, Intel Xeon).", "HSE06 band edges of a bulk crystal in our DFT code, 2 runs (10 to 32 atoms): 14 to 22 s each on 16 vCPUs (AMD EPYC, Intel Xeon).", "r²SCAN+rVV10 relaxation of a slab in our DFT code, 3 runs (70 to 198 atoms): 71 to 491 s each on 16 vCPUs (AMD EPYC).", "r²SCAN+rVV10 single point of a slab in our DFT code, 3 runs (70 to 198 atoms): 50 to 235 s each on 16 vCPUs (AMD EPYC)."]}